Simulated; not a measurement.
{"formula": "RaSr2Y6O12", "space_group": "P-6", "property": "effective masses", "method": {"name": "r²SCAN without spin–orbit coupling or phonons, as the bare bands' conductivity masses, averaged over each edge's carriers at 300 K", "program": "The DFT code and BoltzTraP2 26.3.1"}, "notes": ["A carrier's mass is the harmonic mean over directions.", "The distance to the next band is the least at one k-point, among the states within 0.1 eV of the edge.", "The remaining notes are on the crystal's structure and ground state.", "Nearly all the compounds of Ra from which the hull is built are copies of like elements' compounds, so a missing competing phase is likelier than usual.", "The gap in r²SCAN is typically 20 to 30% too narrow, by our tests."], "caution": "Some of these results are doubtful; see the notes after them.", "structure": {"cell": {"a": 10.341, "c": 3.439}, "sites": [["Ra", "1a", 0, 0, 0], ["Sr", "1c", "1/3", "2/3", 0], ["Sr", "1f", "2/3", "1/3", 0.5], ["Y", "3j", 0.3488, 0.0004, 0], ["Y", "3k", 0.0014, 0.6529, 0.5], ["O", "3j", 0.1166, 0.803, 0], ["O", "3j", 0.5233, 0.395, 0], ["O", "3k", 0.1231, 0.5204, 0.5], ["O", "3k", 0.2841, 0.1029, 0.5]], "relaxed_in": "r²SCAN", "starting_structure": "a guess, made by putting other elements into another crystal's structure, with its cell estimated from like compounds, by learned potentials and a fit to DFT's volumes"}, "values": {"electron_mass_mₑ": 0.6, "electron_masses_by_direction_mₑ": {"in the ab plane": 3.2, "along c": 0.23}, "electron_density_of_states_mass_mₑ": 1.1, "effective_density_of_conduction_states_at_300_K_per_cm3": 2.9e+19, "conduction_bottom_at": "Γ", "distance_to_the_next_conduction_band_eV": 1.1, "hole_mass_mₑ": 7.7, "hole_masses_by_direction_mₑ": {"in the ab plane": 12, "along c": 4.7}, "hole_density_of_states_mass_mₑ": 13, "effective_density_of_valence_states_at_300_K_per_cm3": 1.1e+21, "valence_top_at": "Γ", "distance_to_the_next_valence_band_eV": 0.0}, "ground_state": {"method": "r²SCAN", "program": "dft", "energy_above_hull_meV_per_atom": 8, "magnetic_order": "none"}, "notes_on_the_results": {"notes": ["Two bands meet at the valence top, to within 5 meV."], "on_the_method": {"known_error": "We have no test on bands as narrow as its holes', whose masses depend strongly on the functional, and whose real carriers often hop as small polarons, while in our tests the electrons' masses of 12 semiconductors were 8% off HSE06's."}}, "run_times": {"this_property": ["r²SCAN single point with band energies, 6 runs (21 atoms, 63 k-points): from 14 s (bands at 28 k-points) to 1.9 min (bands at 320 k-points) on 16 vCPUs (Intel Xeon), summing to 7.0 min.", "BoltzTraP2, band interpolation and Boltzmann transport (21 atoms, 9 bands, 497 irreducible k-points): 22 s on 4 vCPUs (AMD EPYC).", "Together these used 1.9 vCPU-hours."]}}